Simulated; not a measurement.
{"film": "amorphous In–Zn oxide (In:Zn = 5:1)", "defect": "an oxygen vacancy", "series": "Oxygen vacancies in amorphous In–Zn oxide (In:Zn = 5:1), from site to site", "method": "Plane-wave PAW DFT in our DFT code, at the one k-point (¼, ¼, ¼) and at the film's own fixed lattice. r²SCAN found the structures, with the middle of a smooth cutoff at 330 eV in the searches and then at 540 eV. HSE06, DD-PBE0 and HISS are single points at those structures, at 510 eV. DD-PBE0 has 1/ε∞ = 0.244 of exact exchange, by the film's calculated ε∞, and HISS is a double range-separated hybrid. An even number of electrons was relaxed without spin, and then tested for a lower magnetic state in r²SCAN, but in the hybrids only at saddles with a narrow gap. \"HSE06, relaxed\" is no single point, but has each structure converged again in HSE06. At each charge DFT relaxed starting structures about the site, and for a full shell that stayed there a learned potential proposed more. The lowest form at the site was taken, which needn't be the lowest in the cell. Where hops were searched, it then settled, step by step, into any lower minimum that it reaches with its electrons kept, either over less than 0.2 eV or, if that minimum is no hop away, by a way no higher than its lowest hop. Values are for the settled form unless they say otherwise. A vacancy lies at that O site of the perfect film which is left over when all O are matched to those by the least movement, so it can move while trapped electrons stay on some of the same metals. An ionised one often settles at another site, and its main level then includes that move. Annealing, which wasn't done, would let an ionised one find lower sites and the glass close up further about it, and so raise its levels. A hop moves an O or H by over 1.5 Å to another site, or changes what an H is bonded to. It keeps any trapped electrons at every minimum and saddle on its way, and in r²SCAN has a barrier back of at least 0.15 eV. Its barrier is r²SCAN's highest saddle over the start, with no zero-point energy or correction for images. Where it has several, those within 0.1 eV of that one were tested too, and some lower ones, as where its prefactor is large. Its rate adds the waiting time over any of them that lengthens the wait by a quarter or more in some method. An untested one may still be the slowest. A rate is along that one way, and counts no time in any minimum but the start. A hop's end may fall further. A single hop may be undone, so these aren't the activation energies of diffusion. Climbing-image nudged elastic bands (NEBs) ran towards the likeliest neighbouring minima. A saddle was sought at each hump, and any that converged was relaxed down both sides, until saddles, or NEBs with no hump, joined the two ends, or a few rounds had run. The lowest hops found are given, with each sort of end in turn. Rates are from harmonic transition-state theory with quantum modes and no thermal expansion, times Skodje and Truhlar's tunnelling factor for a parabolic barrier. A prefactor is one saddle's rate divided by exp(−barrier/kT), so it includes the zero-point energy, which the barrier leaves out. Every method's rate has r²SCAN's prefactor, in which any other mode within 15 cm⁻¹ of zero counts as 15. The modes are the whole cell's, at the lower cutoff. Structures and charges are r²SCAN's. In, Ga and Zn count as bonded to O within 2.65, 2.35 and 2.5 Å, and to H within 2.45, 2.2 and 2.25. A bond to O is broken or made if it passes that by 0.15 Å on both sides. Coordinates are in Å from the O, the vacant site, the H or the middle of two H.", "film's_making": "The film is modelled by 7 cubic, periodic and stoichiometric cells of 174 atoms, with no surface and no hydrogen of their own. A learned potential cooled each from a melt, at 30 K/ps from 1,900 to 700 K, at no pressure. Most compositions were cooled more slowly, but those like this one then tend to crystallise. 1 more of this film's cells was dropped for beginning to crystallise. r²SCAN relaxed the cells to zero pressure, though a cube keeps a shear stress of about 1 GPa, and aged them: it put a vacancy (neutral, and +2) or a proton at each O, or a hydride beside each metal atom, relaxed, undid that and relaxed again, and kept any form that was over 0.04 eV lower with no O–O or metal–metal bond. A wider search can still find lower ones. A sputtered or ALD film isn't made so, and its structure may differ.", "known_errors": "At 34 sites r²SCAN's search was repeated with twice the effort and another seed. Of their 50 lowest barriers, 37 stayed within 0.05 eV. The rest moved by a median of 24%, and three several-fold, mostly as the defect began in another form. At the full cutoff and with opposite finite differences, 12 hops' r²SCAN prefactors moved by 0.08 of a decade (root mean square; 20%), but the harmonic approximation itself wasn't tested. Converged again in cells eight times as large, in r²SCAN at the lower cutoff, 61 barriers moved by 0.10 eV (root mean square; 12% of their mean), and most where the defect rearranges the film widely. Nine more had saddles whose filled level lay over r²SCAN's conduction edge or within 0.3 eV of it, and at least four of those ionised. Even with their electrons kept at the defect, the nine fell by 25% on average (17% in HSE06 at those structures), and two by over 75%. At the same structures, 31 r²SCAN barriers differed in VASP by 0.05 eV (root mean square; 6%). Against the RPA at the same structures, 36 barriers of defects with H were on average 12% lower in r²SCAN, and 7 to 8% in HSE06 and DD-PBE0, while HISS's scattered by 12%. For 24 of bare vacancies, the root mean square difference was 5% in HSE06 and DD-PBE0, 10% in r²SCAN and 14% in HISS. ", "lab_check": "We found no measured barrier or rate that is known to be this defect's, so these values are unchecked. Models of films' anneals and transistors' drift that were built on like calculations have missed their tests against measurements.", "cell": {"atoms": "In60 Zn12 O102", "side_Å": 13.3, "film's_density_g/cm³": 6.63}, "site": "cell 1, site 151 (In4Zn), an O that was chosen at random, apart from its cell's others", "charges": [{"charge": "+2", "start": {"vacant_O_site_in_the_perfect_film": {"its_metals_(and_how_many_O_each_has)": "Zn at 2.04 Å (5 O), In at 2.27 Å (6 O), In at 2.32 Å (6 O), In at 2.43 Å (6 O), In at 2.53 Å (6 O)", "Bader_charge_e": -1.31, "electron's_potential_energy_over_the_mean_at_O_eV": 0.16}}, "search": "13 relaxations at neighbouring places, 21 NEBs and 24 saddles", "hops": [{"hop": "the vacancy moves", "saddles_on_the_way": 1, "film's_change": {"furthest_move": "O by 2.36 Å", "move_over_0.5_Å": "1 O and 2 In", "bonds_broken": "2 In–O", "bonds_made": "2 In–O"}, "saddle": {"its_unstable_mode_moves_most": "O", "moving_O's_metals": "Zn at 1.88 Å (4 O), In at 2.09 Å (5 O), In at 2.30 Å (5 O)", "atoms_within_3.5_Å_of_the_moving_O_xyz": "O 0.00 0.00 0.00; Zn 0.24 -0.94 -1.62; In 1.32 1.24 1.03; In -1.23 -0.77 1.78; O -0.42 1.09 2.32; In -2.48 0.63 -1.30; O -2.82 -0.56 0.42; O -1.70 -1.37 -2.03; O 1.47 -2.44 -1.43; O 3.05 1.37 -0.18; O -1.43 -2.75 1.34; O 1.13 3.24 0.23", "imaginary_wavenumber_cm⁻¹": 62}, "end": {"metals_about_the_emptied_site": "In3Zn"}, "end_over_the_start_eV": {"r²SCAN": -0.17, "HSE06": -0.17, "DD-PBE0": -0.18, "HISS": -0.26, "HSE06, relaxed": -0.18}, "barrier_eV": {"r²SCAN": 0.29, "HSE06": 0.24, "DD-PBE0": 0.25, "HISS": 0.15, "HSE06, relaxed": 0.24}, "barrier's_range_across_methods": {"eV": 0.14, "percent_of_their_mean": 61}, "zero-point_change_eV": 0.02, "rates": {"100 °C": {"prefactor_THz": 1.3, "log10_of_the_rate_per_second": {"r²SCAN": 8.1, "HSE06": 8.8, "DD-PBE0": 8.8, "HISS": 10.1, "HSE06, relaxed": 8.9}, "range_in_decades": 1.9}, "250 °C": {"prefactor_THz": 1.5, "log10_of_the_rate_per_second": {"r²SCAN": 9.3, "HSE06": 9.8, "DD-PBE0": 9.8, "HISS": 10.7, "HSE06, relaxed": 9.8}, "range_in_decades": 1.4}, "400 °C": {"prefactor_THz": 1.5, "log10_of_the_rate_per_second": {"r²SCAN": 10.0, "HSE06": 10.4, "DD-PBE0": 10.3, "HISS": 11.1, "HSE06, relaxed": 10.4}, "range_in_decades": 1.1}}}, {"hop": "the vacancy moves", "saddles_on_the_way": 2, "film's_change": {"furthest_move": "O by 1.91 Å", "move_over_0.5_Å": "1 O and 2 Zn", "bonds_broken": "2 In–O and 2 Zn–O", "bonds_made": "1 In–O and 2 Zn–O"}, "saddle": {"its_unstable_mode_moves_most": "O", "moving_O's_metals": "In at 2.18 Å (5 O), Zn at 2.21 Å (4 O), Zn at 2.25 Å (5 O), In at 2.27 Å (5 O)", "atoms_within_3.5_Å_of_the_moving_O_xyz": "O 0.00 0.00 0.00; In -1.73 -0.04 1.33; Zn 0.26 -1.27 -1.79; Zn 1.21 -1.67 0.90; In 1.89 0.99 -0.76; O 2.06 -1.15 -1.04; O -0.41 -2.77 0.33; O -1.52 2.09 1.19; In -1.19 2.53 -0.93; O 0.92 2.83 -0.18; O -3.22 -0.99 0.23", "imaginary_wavenumber_cm⁻¹": 108}, "end": {"metals_about_the_emptied_site": "In3Zn"}, "end_over_the_start_eV": {"r²SCAN": -0.19, "HSE06": -0.17, "DD-PBE0": -0.17, "HISS": -0.16}, "barrier_eV": {"r²SCAN": 0.38, "HSE06": 0.37, "DD-PBE0": 0.37, "HISS": 0.41, "HSE06, relaxed": 0.37}, "barrier's_range_across_methods": {"eV": 0.05, "percent_of_their_mean": 13}, "zero-point_change_eV": -0.02, "rates": {"100 °C": {"prefactor_THz": 3.0, "log10_of_the_rate_per_second": {"r²SCAN": 7.4, "HSE06": 7.5, "DD-PBE0": 7.5, "HISS": 6.9, "HSE06, relaxed": 7.4}, "range_in_decades": 0.6}, "250 °C": {"prefactor_THz": 2.8, "log10_of_the_rate_per_second": {"r²SCAN": 8.8, "HSE06": 8.9, "DD-PBE0": 8.9, "HISS": 8.5, "HSE06, relaxed": 8.9}, "range_in_decades": 0.5}, "400 °C": {"prefactor_THz": 2.7, "log10_of_the_rate_per_second": {"r²SCAN": 9.6, "HSE06": 9.7, "DD-PBE0": 9.7, "HISS": 9.3, "HSE06, relaxed": 9.6}, "range_in_decades": 0.4}}, "notes": ["At the end, relaxing in HSE06 led to another structure, with a move of 0.6 Å, so that has no value."]}, {"hop": "the vacancy moves", "saddles_on_the_way": 2, "film's_change": {"furthest_move": "O by 2.03 Å", "move_over_0.5_Å": "4 O, 1 In and 1 Zn", "bonds_broken": "5 In–O and 3 Zn–O", "bonds_made": "2 In–O and 3 Zn–O"}, "saddle": {"its_unstable_mode_moves_most": "O", "moving_O's_metals": "In at 2.05 Å (5 O), In at 2.15 Å (5 O), Zn at 2.39 Å (5 O), In at 2.47 Å (6 O)", "atoms_within_3.5_Å_of_the_moving_O_xyz": "O 0.00 0.00 0.00; In -0.89 1.36 -1.24; In 0.92 -0.46 1.89; Zn 1.96 -0.51 -1.27; In -0.49 -2.38 -0.44; O -0.29 -2.08 1.59; O 0.44 -1.54 -2.18; Zn -2.26 0.12 1.58; O 2.78 -0.42 0.66; O -2.29 1.80 0.58; O 1.63 1.52 2.23; O -2.41 0.32 -2.19; O 0.42 1.67 -2.98", "imaginary_wavenumber_cm⁻¹": 151}, "end": {"metals_about_the_emptied_site": "In3Zn"}, "end_over_the_start_eV": {"r²SCAN": 0.12, "HSE06": 0.04, "DD-PBE0": 0.05, "HISS": -0.01, "HSE06, relaxed": 0.04}, "barrier_eV": {"r²SCAN": 0.57, "HSE06": 0.57, "DD-PBE0": 0.58, "HISS": 0.63, "HSE06, relaxed": 0.56}, "barrier's_range_across_methods": {"eV": 0.07, "percent_of_their_mean": 12}, "zero-point_change_eV": -0.02, "rates": {"100 °C": {"prefactor_THz": 20.0, "log10_of_the_rate_per_second": {"r²SCAN": 5.6, "HSE06": 5.6, "DD-PBE0": 5.5, "HISS": 4.8, "HSE06, relaxed": 5.8}, "range_in_decades": 1.0}, "250 °C": {"prefactor_THz": 19.0, "log10_of_the_rate_per_second": {"r²SCAN": 7.8, "HSE06": 7.8, "DD-PBE0": 7.7, "HISS": 7.2, "HSE06, relaxed": 7.9}, "range_in_decades": 0.7}, "400 °C": {"prefactor_THz": 19.0, "log10_of_the_rate_per_second": {"r²SCAN": 9.0, "HSE06": 9.0, "DD-PBE0": 9.0, "HISS": 8.6, "HSE06, relaxed": 9.1}, "range_in_decades": 0.5}}}]}], "note_on_the_runs": "A run of rough relaxations has up to four, with the time of all and the steps of the longest.", "run_times": ["rough r²SCAN relaxations of a search, in our DFT code, 4 runs (173 atoms): 114 to 561 s each on 8 vCPUs (AMD EPYC).", "rough r²SCAN bands, with their saddles and descents, in our DFT code, 21 runs (173 atoms): 138 to 1,330 s each on 8 vCPUs (AMD EPYC, Intel Xeon).", "r²SCAN saddle search and single point, in our DFT code, 3 runs (173 atoms): 277 to 605 s each on 8 vCPUs (AMD EPYC).", "single points in HSE06, DD-PBE0, HISS, with the search for lower states, in our DFT code, 6 runs (173 atoms): 37 to 38 s each on one H200.", "HSE06 saddle search and single point, in our DFT code, 3 runs (173 atoms): 27 to 32 s each on one H200.", "r²SCAN relaxation and single point, in our DFT code, 3 runs (173 atoms): 276 to 362 s each on 8 vCPUs (AMD EPYC).", "HSE06 relaxation and single point, in our DFT code, 3 runs (173 atoms): 19 to 24 s each on one H200.", "the whole cell's rough r²SCAN force constants, by finite differences, in our DFT code, 4 runs (173 atoms): 154 to 183 s each on one H200."]}